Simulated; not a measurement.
{"series": "Paramagnetic pairs with B on a site of C in diamond, at the charge -1", "what_changes": "its partner (a small v is a vacancy)", "about": "These values are gathered from the members' own records, and the series may have further members that aren't given here. A pair of members is compared in the methods that have both. The methods disagree on it if two put it in opposite orders, each by more than any stated margin, and it's otherwise too close to tell if one is within that margin. Signs are counted likewise. A percentage is null where the mean size is within the margin. Agreement between methods doesn't show that they're right.", "quantities": [{"quantity": "the principal hyperfine coupling of ¹³C, for the shell and along the axis where it's largest in HSE06, in MHz", "methods_and_checks": ["These are calculated by DFT in VASP, in HSE06, a dielectric-dependent PBE0, r²SCAN and PBEsol, all at HSE06's static structure, with no spin–orbit coupling. Even in the hybrids, a small isotropic part can be off by tens of per cent or more for that reason, as each record's tests on radicals show. Each cell has one k-point. For the same spin density a coupling goes as 1/S. Against measured couplings, HSE06's median error in size was 7% for nuclei other than transition-metal guests' own, which passed our check, and 39% for those, which missed it: d³ and d⁵ ions were too small, and the d⁷ and d⁸ ions of Co, Ni and Cu too large."], "members": [{"member": "Al_C, S = 1/2", "HSE06": 48.6, "DD-PBE0": 47.9, "r²SCAN": 52.3, "PBEsol": 45.7}, {"member": "B_C, S = 1/2", "HSE06": 26.6, "DD-PBE0": 26.0, "r²SCAN": 29.1, "PBEsol": 24.0}, {"member": "N_C, S = 1/2", "HSE06": 325.0, "DD-PBE0": 307.0, "r²SCAN": 355.0, "PBEsol": 248.0}, {"member": "v_C, S = 1", "HSE06": 190.0, "DD-PBE0": 183.0, "r²SCAN": 209.0, "PBEsol": 161.0}], "agreement": {"margin": 1.0, "all methods": {"on_each_member's_sign": {"agree": 4, "disagree": 0}, "on_each_pair's_order": {"agree": 6, "disagree": 0}}, "DD-PBE0 against HSE06": {"on_each_member's_sign": {"agree": 4, "disagree": 0}, "on_each_pair's_order": {"agree": 6, "disagree": 0}, "mean_difference": -6.58, "mean_absolute_difference_as_percent_of_the_mean_size": 4.5, "mean_absolute_difference_in_changes_between_members_as_percent_of_their_mean_size": 5.6}, "r²SCAN against HSE06": {"on_each_member's_sign": {"agree": 4, "disagree": 0}, "on_each_pair's_order": {"agree": 6, "disagree": 0}, "mean_difference": 13.8, "mean_absolute_difference_as_percent_of_the_mean_size": 9.4, "mean_absolute_difference_in_changes_between_members_as_percent_of_their_mean_size": 9.4}, "PBEsol against HSE06": {"on_each_member's_sign": {"agree": 4, "disagree": 0}, "on_each_pair's_order": {"agree": 6, "disagree": 0}, "mean_difference": -27.9, "mean_absolute_difference_as_percent_of_the_mean_size": 18.9, "mean_absolute_difference_in_changes_between_members_as_percent_of_their_mean_size": 24.0}}}]}